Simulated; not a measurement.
{"material": "Pnma MoO₃(100) on Pnnm FeSe₂(101)", "family": "junctions of semiconductors and insulators", "design": {"substrate": "FeSe2", "film": "MoO3", "fit": 1}, "method": "One abrupt interface between two stoichiometric slabs in vacuum, at 0 K, with the film strained to the substrate. Indices are on the axes of each space group's standard setting. Each crystal was relaxed beforehand in r²SCAN+rVV10 in VASP. The learned potential PET-MAD ranked its faces and endings, and with D3 chose the arrangement, and but for magnetic metals and some other magnets set the film's thinning and inner displacements and each slab's far face, which DFT holds as they are. r²SCAN+rVV10 in our DFT code (PAW, 480 eV, dipole correction) relaxed up to 6 Å on each side of the interface, and the same atoms of each slab alone, for up to three pairs of endings. The values are those of the pair with the highest work of separation less the cost of its two cuts, which is the potential's less what the bare slabs gain in DFT. Band edges are those of the unstrained bulk crystals in HSE06, plus any spin–orbit shift, lined up by the atoms' potentials in each slab's middle, and followed to the interface along any field there. The spin–orbit shifts of FeSe₂ and MoO₃ are from r²SCAN in VASP.", "check_against_measurements": {"summary": "The valence offsets were compared with published measurements on 103 pairs, whatever face was measured, and the conduction offsets on 40, many of them derived from measured gaps. They were 0.91 and 0.93 eV off (root mean square). Half of the valence offsets were within 0.38 eV, but 19 missed by over 1 eV, and the worst by 3.9 eV. Sorted afterwards, those with a face that is said to be made neutral by a partly filled plane, or with a warning of a field, did no better than predicting no change, and those with a gap of over 6 eV were about 1.2 eV off. The work and the dipole are unchecked. About a fifth of the library was added after this comparison: most of its magnets, ordered alloys and semimetals, every crystal of over 24 atoms, and those with Pr, Nd or a noble gas.", "properties": {"valence offset": {"bar": "missed, with a mean error in a change of 0.92 eV, against a bar of 0.35 and 1.76 for predicting no change", "least_change_taken_as_resolved": "0.95 eV"}, "conduction offset": {"bar": "missed, with a mean error in a change of 0.70 eV, against a bar of 0.35 and 1.42 for predicting no change", "least_change_taken_as_resolved": "0.95 eV"}}}, "warnings": ["Nothing tests how far the two crystals would react in time, or whether this interface could be grown. Other faces, endings or oxygen contents can give very different values."], "caution": "Some of these results are doubtful; see the notes after them.", "substrate": {"formula": "FeSe2", "space_group": "Pnnm", "lattice_lengths_A": [4.77, 5.745, 3.572], "face": "(101)", "cells_in_the_ending": 1, "outer_planes_before_relaxing": "Se₂, Fe₂ at 0.6 Å, Se₂ at 1.2 Å, Se₂ at 2.9 Å", "on_the_relaxed_bare_face": "each element's outermost atom lies at a depth of 0.0 Å for Se and 0.7 Å for Fe", "hse06_gap_eV": 1.55, "r2scan_rvv10_gap_without_spin_orbit_coupling_eV": 0.79, "spin_orbit_coupling_included": true, "bare_ionisation_energy_eV": 5.47, "bare_electron_affinity_eV": 3.92}, "film": {"formula": "MoO3", "space_group": "Pnma", "lattice_lengths_A": [13.616, 3.687, 3.901], "face": "(100)", "cells_in_the_ending": 1, "outer_planes_before_relaxing": "O, MoO at 1.8 Å, O at 2.2 Å", "on_the_relaxed_bare_face": "each element's outermost atom lies at a depth of 0.0 Å for O and 1.7 Å for Mo", "note": "The lattice lengths are the unstrained crystal's, and the bare levels the strained film's.", "hse06_gap_eV": 3.2, "r2scan_rvv10_gap_without_spin_orbit_coupling_eV": 2.25, "spin_orbit_coupling_included": true, "bare_ionisation_energy_eV": 9.51, "bare_electron_affinity_eV": 6.31}, "fit": "5 cells of MoO₃(100) on 2 of FeSe₂(101), with [02-1] along [1-1-1], in 68.5 Å² and 216 atoms; the film is strained by −0.7% and −4.1% in the plane and +2.7% along its normal", "values": {"valence_offset_eV": -2.04, "conduction_offset_eV": -0.39, "work_of_separation_J_per_m2": 0.35, "shortest_distance_across_A": 2.89, "interface_dipole_eV": 2.0, "alignment": "staggered (type II), with the lower conduction edge in MoO₃ and the higher valence edge in FeSe₂"}, "standard_errors": {}, "definitions": {"valence_offset_eV": "The film's valence edge less the substrate's.", "conduction_offset_eV": "The film's conduction edge less the substrate's.", "work_of_separation_J_per_m2": "The energy to part the interface into two relaxed slabs, with the film still strained.", "shortest_distance_across_A": "The shortest distance between an atom of the substrate and one of the film.", "interface_dipole_eV": "How far joining raises the film's levels against the substrate's, from where a common vacuum level puts them."}, "search": ["the learned potential PET-MAD, with D3's dispersion, relaxed 32 placings, and has a work of separation of 0.45 J/m² for this one", "FeSe₂ ends, before relaxing and in one cell of its face, in Se₂, Fe₂ at 0.6 Å, Se₂ at 1.2 Å, Se₂ at 2.9 Å", "MoO₃ ends, before relaxing and in one cell of its face, in O, MoO at 1.8 Å, O at 2.2 Å"], "other_endings": [], "bonding": "shortest distance across 2.89 Å (O–Se, the film's atom first); contacts within 1.17 times their covalent radii and 0.7 Å of both atoms' shortest: none", "structure": {"cell_A": [[5.745, 5.959, 0.0], [-5.745, 5.959, 0.0], [0.0, 0.0, 57.6]], "symbols": "Se Se Fe Fe Se Se Se Se Fe Fe Se Se Se Se Fe Fe Se Se Se Se Fe Fe Se Se Se Se Fe Fe Se Se Se Se Fe Fe Se Se Se Se Fe Fe Se Se Se Se Fe Fe Se Se Se Se Fe Fe Se Se Se Se Fe Fe Se Se Se Se Fe Fe Se Se Se Se Fe Fe Se Se Se Se Fe Fe Se Se Se Se Fe Fe Se Se Se Se Fe Fe Se Se Se Se Fe Fe Se Se O Mo O O O O Mo O O Mo O O O O Mo O O Mo O O O O Mo O O Mo O O O O Mo O O Mo O O O O Mo O O Mo O O O O Mo O O Mo O O O O Mo O O Mo O O O O Mo O O Mo O O O O Mo O O Mo O O O O Mo O O Mo O O O O Mo O O Mo O O O O Mo O O Mo O O O O Mo O O Mo O O O O Mo O O Mo O O O O Mo O", "substrate_atoms": 96, "positions_from_the_learned_potential_A": [[-3.64, 8.09, 6.86], [0.75, 5.12, 6.86], [0.08, 2.99, 7.58], [-2.95, 5.97, 7.58], [3.63, 3.77, 7.96], [-0.77, 6.75, 7.96], [-3.63, 6.05, 9.71], [0.76, 3.07, 9.71], [0.0, 0.93, 10.27], [2.87, 3.91, 10.27], [-2.12, 7.7, 10.88], [-0.76, 10.68, 10.88], [2.12, 3.93, 12.52], [0.75, 0.95, 12.52], [-0.0, 4.74, 13.13], [-2.87, 7.72, 13.13], [3.62, 5.56, 13.74], [-0.75, 8.54, 13.74], [-3.62, 7.75, 15.38], [0.75, 4.77, 15.38], [0.0, 2.6, 15.99], [2.87, 5.58, 15.99], [-2.12, 9.38, 16.6], [-0.75, 6.4, 16.6], [2.12, 5.61, 18.23], [0.75, 2.63, 18.23], [-0.0, 0.46, 18.84], [2.87, 3.44, 18.84], [-2.12, 7.24, 19.45], [-0.75, 10.22, 19.45], [2.12, 3.47, 21.09], [-4.99, 6.45, 21.09], [-0.0, 4.28, 21.7], [-2.87, 7.26, 21.7], [3.62, 5.1, 22.31], [-0.75, 8.08, 22.31], [-3.63, 7.29, 23.95], [0.76, 4.3, 23.95], [-0.0, 2.14, 24.56], [2.88, 5.12, 24.56], [-2.11, 8.93, 25.12], [4.99, 5.95, 25.13], [2.12, 5.25, 26.88], [0.76, 2.28, 26.88], [5.67, 6.03, 27.25], [-2.78, 9.01, 27.25], [-2.12, 6.88, 27.93], [-0.74, 9.85, 27.96], [2.11, 8.09, 6.86], [0.75, 11.07, 6.86], [0.08, 8.95, 7.58], [2.79, 5.97, 7.58], [-2.11, 3.77, 7.96], [4.98, 6.75, 7.96], [2.11, 6.05, 9.71], [0.76, 9.03, 9.71], [0.0, 6.89, 10.27], [-2.88, 3.91, 10.27], [3.63, 7.7, 10.88], [-0.76, 4.72, 10.88], [-3.62, 3.93, 12.52], [0.75, 6.91, 12.52], [0.0, 10.7, 13.13], [2.87, 7.72, 13.13], [-2.12, 5.56, 13.74], [-0.75, 2.58, 13.74], [2.12, 7.75, 15.38], [0.75, 10.73, 15.38], [0.0, 8.56, 15.99], [-2.87, 5.58, 15.99], [-2.12, 3.42, 16.6], [4.99, 6.4, 16.6], [-3.62, 5.61, 18.23], [0.75, 8.59, 18.23], [-0.0, 6.42, 18.84], [-2.87, 3.44, 18.84], [3.62, 7.24, 19.45], [-0.75, 4.26, 19.45], [2.12, 9.43, 21.09], [0.75, 6.45, 21.09], [-0.0, 10.24, 21.7], [2.87, 7.26, 21.7], [-2.12, 5.1, 22.31], [-0.75, 2.12, 22.31], [2.12, 7.28, 23.95], [0.76, 10.26, 23.95], [-0.0, 8.1, 24.56], [-2.87, 5.12, 24.56], [-2.12, 2.97, 25.13], [-0.76, 5.95, 25.12], [-3.63, 5.25, 26.86], [0.75, 8.23, 26.86], [-0.08, 6.03, 27.24], [-2.79, 3.04, 27.27], [3.64, 6.88, 27.93], [-0.78, 3.92, 27.9], [1.13, 8.3, 50.74], [1.1, 8.38, 49.08], [0.56, 10.04, 48.78], [-0.56, 7.58, 48.51], [-0.0, 11.8, 46.59], [-1.13, 9.33, 46.35], [4.1, 5.03, 46.04], [4.08, 5.11, 44.38], [0.62, 9.88, 43.74], [0.66, 9.8, 42.07], [0.04, 11.73, 41.77], [-1.14, 9.42, 41.51], [0.59, 9.97, 39.61], [-0.59, 7.67, 39.36], [-1.19, 9.6, 39.06], [-1.16, 9.54, 37.38], [1.14, 8.34, 36.74], [1.12, 8.4, 35.07], [0.59, 10.07, 34.75], [-0.54, 7.61, 34.48], [-0.01, 11.82, 32.5], [-1.09, 9.34, 32.22], [4.11, 5.05, 31.95], [4.04, 5.1, 30.27], [-0.02, 11.88, 50.74], [5.7, 5.99, 49.08], [-0.59, 1.7, 48.78], [4.04, 5.2, 48.51], [-1.15, 3.45, 46.59], [3.47, 6.95, 46.35], [2.95, 8.61, 46.04], [2.93, 8.68, 44.38], [-0.53, 1.54, 43.74], [-0.49, 1.46, 42.07], [-1.11, 3.39, 41.77], [3.46, 7.04, 41.51], [-0.55, 1.63, 39.61], [4.01, 5.29, 39.36], [3.4, 7.22, 39.06], [3.44, 7.15, 37.38], [5.73, 5.96, 36.74], [-0.03, 0.07, 35.08], [-0.57, 1.73, 34.74], [4.06, 5.24, 34.51], [-1.13, 3.47, 32.39], [3.48, 7.0, 32.1], [2.94, 8.67, 31.9], [2.81, 8.84, 30.22], [-1.17, 3.53, 50.74], [-1.2, 3.61, 49.08], [-1.74, 5.27, 48.78], [2.89, 8.77, 48.51], [-2.3, 7.03, 46.59], [-3.43, 4.56, 46.35], [-3.94, 6.22, 46.04], [-3.96, 6.3, 44.38], [-1.67, 5.11, 43.74], [-1.64, 5.04, 42.07], [-2.26, 6.96, 41.77], [-3.44, 4.66, 41.51], [-1.7, 5.21, 39.61], [2.86, 8.86, 39.36], [-3.49, 4.83, 39.06], [-3.46, 4.77, 37.38], [-1.16, 3.57, 36.74], [-1.19, 3.63, 35.08], [-1.72, 5.29, 34.73], [2.91, 8.8, 34.45], [-2.27, 7.03, 32.4], [-3.42, 4.61, 32.26], [-3.96, 6.27, 31.93], [-4.11, 6.32, 30.25], [-2.32, 7.11, 50.74], [-2.35, 7.19, 49.08], [-2.89, 8.85, 48.78], [-4.0, 6.39, 48.51], [2.3, 4.65, 46.59], [1.17, 2.18, 46.35], [0.65, 3.84, 46.04], [0.63, 3.92, 44.38], [-2.82, 8.69, 43.74], [-2.79, 8.61, 42.07], [2.34, 4.58, 41.77], [1.16, 2.27, 41.51], [-2.85, 8.78, 39.61], [-4.04, 6.48, 39.36], [1.1, 2.45, 39.06], [1.14, 2.39, 37.38], [-2.31, 7.15, 36.74], [-2.33, 7.2, 35.08], [-2.86, 8.86, 34.74], [-3.99, 6.42, 34.49], [2.34, 4.66, 32.51], [1.2, 2.2, 32.31], [0.69, 3.87, 31.94], [0.84, 3.91, 30.27], [2.28, 4.72, 50.74], [2.25, 4.8, 49.08], [1.71, 6.46, 48.78], [0.59, 4.0, 48.51], [1.15, 8.22, 46.59], [0.02, 5.76, 46.35], [-0.5, 7.41, 46.04], [-0.52, 7.49, 44.38], [1.77, 6.3, 43.74], [1.81, 6.23, 42.07], [1.19, 8.16, 41.77], [0.01, 5.85, 41.51], [1.74, 6.4, 39.61], [0.56, 4.1, 39.36], [-0.05, 6.03, 39.06], [-0.01, 5.96, 37.38], [2.29, 4.77, 36.74], [2.26, 4.82, 35.08], [1.74, 6.49, 34.75], [0.6, 4.04, 34.51], [1.18, 8.23, 32.5], [0.06, 5.76, 32.22], [-0.46, 7.44, 31.93], [-0.39, 7.53, 30.25]], "relaxed_positions_A": [[-3.64, 8.09, 6.86], [0.75, 5.12, 6.86], [0.08, 2.99, 7.58], [-2.95, 5.97, 7.58], [3.63, 3.77, 7.96], [-0.77, 6.75, 7.96], [-3.63, 6.05, 9.71], [0.76, 3.07, 9.71], [0.0, 0.93, 10.27], [2.87, 3.91, 10.27], [-2.12, 7.7, 10.88], [-0.76, 10.68, 10.88], [2.12, 3.93, 12.52], [0.75, 0.95, 12.52], [0.0, 4.74, 13.13], [-2.87, 7.72, 13.13], [3.62, 5.56, 13.74], [-0.75, 8.54, 13.74], [-3.62, 7.75, 15.38], [0.75, 4.77, 15.38], [0.0, 2.6, 15.99], [2.87, 5.58, 15.99], [-2.12, 9.38, 16.6], [-0.75, 6.4, 16.6], [2.12, 5.61, 18.23], [0.75, 2.63, 18.23], [0.0, 0.46, 18.84], [2.87, 3.44, 18.84], [-2.12, 7.24, 19.45], [-0.75, 10.22, 19.45], [2.12, 3.47, 21.09], [-4.99, 6.45, 21.09], [0.0, 4.28, 21.7], [-2.87, 7.26, 21.7], [3.62, 5.1, 22.31], [-0.75, 8.08, 22.31], [-3.63, 7.29, 23.96], [0.76, 4.31, 23.96], [-0.0, 2.14, 24.56], [2.88, 5.12, 24.55], [-2.1, 8.95, 25.14], [4.98, 5.97, 25.13], [2.12, 5.25, 26.89], [0.76, 2.27, 26.89], [5.68, 6.02, 27.25], [-2.79, 9.0, 27.26], [-2.1, 6.92, 27.94], [-0.75, 9.89, 27.94], [2.11, 8.09, 6.86], [0.75, 11.07, 6.86], [0.08, 8.95, 7.58], [2.79, 5.97, 7.58], [-2.11, 3.77, 7.96], [4.98, 6.75, 7.96], [2.11, 6.05, 9.71], [0.76, 9.03, 9.71], [0.0, 6.89, 10.27], [-2.88, 3.91, 10.27], [3.63, 7.7, 10.88], [-0.76, 4.72, 10.88], [-3.62, 3.93, 12.52], [0.75, 6.91, 12.52], [0.0, 10.7, 13.13], [2.87, 7.72, 13.13], [-2.12, 5.56, 13.74], [-0.75, 2.58, 13.74], [2.12, 7.75, 15.38], [0.75, 10.73, 15.38], [0.0, 8.56, 15.99], [-2.87, 5.58, 15.99], [-2.12, 3.42, 16.6], [4.99, 6.4, 16.6], [-3.62, 5.61, 18.23], [0.75, 8.59, 18.23], [0.0, 6.42, 18.84], [-2.87, 3.44, 18.84], [3.62, 7.24, 19.45], [-0.75, 4.26, 19.45], [2.12, 9.43, 21.09], [0.75, 6.45, 21.09], [0.0, 10.24, 21.7], [2.87, 7.26, 21.7], [-2.12, 5.1, 22.31], [-0.75, 2.12, 22.31], [2.12, 7.29, 23.96], [0.76, 10.27, 23.95], [-0.0, 8.1, 24.55], [-2.87, 5.12, 24.55], [-2.11, 2.99, 25.14], [-0.77, 5.97, 25.13], [-3.63, 5.25, 26.88], [0.76, 8.22, 26.88], [-0.08, 6.02, 27.25], [-2.8, 3.04, 27.27], [3.66, 6.92, 27.94], [-0.79, 3.95, 27.92], [1.13, 8.32, 50.69], [1.1, 8.4, 49.03], [0.56, 10.06, 48.73], [-0.56, 7.6, 48.46], [0.0, 11.81, 46.54], [-1.13, 9.35, 46.3], [4.1, 5.05, 45.99], [4.08, 5.12, 44.32], [0.63, 9.9, 43.68], [0.66, 9.82, 42.01], [0.04, 11.75, 41.71], [-1.14, 9.44, 41.45], [0.6, 9.99, 39.56], [-0.59, 7.69, 39.3], [-1.19, 9.62, 39.0], [-1.16, 9.56, 37.32], [1.14, 8.36, 36.68], [1.12, 8.45, 35.02], [0.59, 10.11, 34.72], [-0.53, 7.64, 34.45], [-0.01, 11.84, 32.59], [-1.11, 9.38, 32.3], [4.08, 5.11, 32.04], [3.98, 5.13, 30.37], [-0.02, 11.89, 50.69], [5.7, 6.01, 49.03], [-0.59, 1.71, 48.73], [4.04, 5.21, 48.46], [-1.15, 3.47, 46.54], [3.47, 6.96, 46.3], [2.95, 8.62, 45.99], [2.93, 8.7, 44.32], [-0.52, 1.55, 43.68], [-0.49, 1.48, 42.01], [-1.11, 3.41, 41.71], [3.46, 7.06, 41.45], [-0.55, 1.65, 39.56], [4.01, 5.3, 39.3], [3.4, 7.23, 39.0], [3.44, 7.17, 37.32], [5.73, 5.97, 36.68], [-0.03, 0.11, 35.02], [-0.55, 1.77, 34.71], [4.07, 5.27, 34.48], [-1.14, 3.5, 32.45], [3.47, 7.04, 32.18], [2.92, 8.72, 31.94], [2.78, 8.85, 30.27], [-1.17, 3.55, 50.69], [-1.2, 3.63, 49.03], [-1.74, 5.29, 48.73], [2.89, 8.79, 48.46], [-2.3, 7.05, 46.54], [-3.42, 4.58, 46.3], [-3.94, 6.24, 45.99], [-3.96, 6.32, 44.32], [-1.67, 5.13, 43.68], [-1.64, 5.05, 42.01], [-2.26, 6.98, 41.71], [-3.43, 4.67, 41.45], [-1.7, 5.22, 39.56], [2.86, 8.88, 39.3], [-3.49, 4.85, 39.0], [-3.46, 4.79, 37.32], [-1.16, 3.59, 36.68], [-1.19, 3.67, 35.02], [-1.71, 5.34, 34.7], [2.92, 8.83, 34.45], [-2.28, 7.06, 32.48], [-3.44, 4.64, 32.27], [-3.99, 6.33, 31.98], [-4.13, 6.36, 30.31], [-2.32, 7.13, 50.69], [-2.35, 7.2, 49.03], [-2.89, 8.86, 48.73], [-4.0, 6.4, 48.46], [2.3, 4.66, 46.54], [1.17, 2.2, 46.3], [0.65, 3.86, 45.99], [0.63, 3.93, 44.32], [-2.82, 8.7, 43.68], [-2.79, 8.63, 42.01], [2.34, 4.6, 41.71], [1.16, 2.29, 41.45], [-2.85, 8.8, 39.56], [-4.03, 6.5, 39.3], [1.1, 2.47, 39.0], [1.14, 2.4, 37.32], [-2.31, 7.17, 36.68], [-2.33, 7.25, 35.02], [-2.85, 8.91, 34.72], [-3.97, 6.45, 34.45], [2.32, 4.69, 32.66], [1.19, 2.24, 32.32], [0.67, 3.94, 32.02], [0.87, 4.03, 30.35], [2.28, 4.74, 50.69], [2.25, 4.82, 49.03], [1.71, 6.48, 48.73], [0.59, 4.02, 48.46], [1.15, 8.24, 46.54], [0.02, 5.77, 46.3], [-0.5, 7.43, 45.99], [-0.52, 7.51, 44.32], [1.77, 6.32, 43.68], [1.81, 6.24, 42.01], [1.19, 8.17, 41.71], [0.01, 5.86, 41.45], [1.75, 6.42, 39.56], [0.56, 4.11, 39.3], [-0.04, 6.04, 39.0], [-0.01, 5.98, 37.32], [2.29, 4.78, 36.68], [2.26, 4.87, 35.02], [1.74, 6.53, 34.73], [0.6, 4.06, 34.45], [1.17, 8.26, 32.59], [0.06, 5.81, 32.27], [-0.49, 7.51, 31.99], [-0.4, 7.59, 30.31]], "largest_force_eV_per_A": 0.116}, "notes_on_the_results": {"warnings": ["The joined cell has next to no gap in r²SCAN, so the offsets depend on how the states there are filled.", "The comparison with measurements had no search of the whole zone, and took every spin–orbit shift from r²SCAN, so it doesn't test how the edges of FeSe₂ are found here."]}, "run_times": ["structure search with the learned potential PET-MAD and D3 (216 atoms): 690 s on 16 vCPUs (AMD EPYC).", "r²SCAN+rVV10 potentials and edges of a bulk crystal in our DFT code, 2 runs (6 to 16 atoms): 6 s each on 16 vCPUs (AMD EPYC).", "HSE06 band edges of a bulk crystal in our DFT code, 2 runs (6 to 16 atoms): 12 to 13 s each on 16 vCPUs (AMD EPYC, Intel Xeon).", "r²SCAN+rVV10 relaxation of a slab in our DFT code, 3 runs (96 to 216 atoms): 216 to 3,031 s each on 16 vCPUs (Intel Xeon).", "r²SCAN+rVV10 single point of a slab in our DFT code (216 atoms): 548 s on 60 vCPUs (Intel Xeon).", "r²SCAN+rVV10 single point of a slab in our DFT code, 2 runs (96 to 120 atoms): 119 to 199 s each on 16 vCPUs (Intel Xeon).", "HSE06 band edges of FeSe₂, at listed points and over the zone, in our DFT code (6 atoms): 11 s on 16 vCPUs (AMD EPYC).", "HSE06 band edges of MoO₃, at listed points and over the zone, in our DFT code (16 atoms): 18 s on 16 vCPUs (Intel Xeon)."]}